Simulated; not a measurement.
{"property": "segregation of a dopant, solute or vacancy to a planar fault", "host": "InP", "host_structure": "zinc-blende", "fault": "coherent twin boundary on (1 1 1)", "guest": "Ti on a site of In, at a charge of +1", "series": ["Guests on sites of In at the coherent twin boundary on (1 1 1) in zinc-blende InP"], "definition": "A segregation energy is that of the cell with the guest at a site, less that with it at the reference, 8.2 Å from the fault's middle. A negative one means that the fault binds the guest. The twin is a rotated one, which keeps the crystal's polarity. The cell has a uniform background of opposite charge, and no free carriers. The record is for this charge alone, which needn't be the stable one. The fault is polar: in r²SCAN an electron's potential energy steps by +0.015 eV across it, as the height rises towards the cation face. So a positive guest lies 0.015 eV higher anywhere below the fault, until free carriers screen the step. Its energies are shifted to count from the crystal on the other side, with the repeated cell's own field taken out. Every method takes r²SCAN's step, so they agree more than they otherwise would. ", "method": "r²SCAN in VASP 6.6.1, with plane waves and PAW, in a fixed periodic cell of 240 sites, in which the faults lie 17 Å apart and the guest 14.6 Å from its images. The learned potential PET-MAD, which knows no charge, relaxed 20 starts, with the guest or its neighbours pushed off each site. r²SCAN relaxed every atom, from each ideal site, shaken and without symmetry. It took the PAW files P, In and Ti_sv, and our own optimiser moved the atoms. Any Bader charges are critic2's, on VASP's grid, and any moments are within the PAW spheres. The plane waves had a cutoff of 350 eV, with Gaussian smearing of 0.01 eV, and energies are taken to zero width. The k-mesh was 2×2×1, shifted off Γ. Each final structure was run with and without spin, unless it had closed shells and a gap of over 0.4 eV, and the lower state kept. HSE06 and PBEsol repeated the main sites as single points on r²SCAN's structures, at 350 and 350 eV. The structures were scaled by 0.998 for PBEsol, which brings the pure host to that functional's own volume. HSE06 began from r²SCAN's spin, at the one k-point (¼, ¼, ¼) and with a coarser grid for the orbitals, and its energies add r²SCAN's change from those to its own mesh and grid. There is no spin–orbit coupling, and no vibration or temperature. Neighbours are listed out to 3.14 Å, or to 1.22 times the nearest one's distance if that is more. The clean fault's and the perfect crystal's values are from smaller cells, with their own meshes and cutoffs. VASP's warning BRMIX is harmless where it comes from starting a charged cell with neutral atoms' densities.", "known_errors": "No segregation energy has been checked against a measurement. Wider or longer cells moved ten guests' energies by 0.003 eV (3%) on average, and at most by 0.019. A search with about three times the starts, and harder shakes, changed one of 32 cases drawn at random by over 0.01 eV: an interstitial H, by 0.08. None of those guests had a lone pair. Any checks and tests that are quoted were made in another program, our DFT code, on like cells. On 33 cases in semiconductors, the two programs' segregation energies differed on average by 0.005 eV (2%) in r²SCAN and 0.004 (2%) in HSE06, and at most by 0.04 of 1.5 eV.", "segregation_energy_on_the_site_nearest_the_fault's_middle_eV": {"r2SCAN": -0.026, "HSE06": -0.025, "PBEsol": -0.035}, "agreement": "The methods agree on the sign. They span 0.01, or 35% of their mean size.", "sites": [{"height_ang": -1.29, "segregation_energy_eV": {"r2SCAN": -0.026, "HSE06": -0.025, "PBEsol": -0.035}, "r2SCAN": {"without_the_guest": {"stacking": "hexagonal", "neighbours_ang": "3 P at 2.576, 1 P at 2.582"}, "neighbours_ang": "1 P at 2.410, 3 P at 2.422", "move_off_the_site_ang": 0.01, "bader_charge_e": 1.6, "gap_on_a_mesh_that_misses_the_band_edges_eV": 0.97}}, {"height_ang": 2.15, "segregation_energy_eV": {"r2SCAN": -0.006, "HSE06": -0.007, "PBEsol": -0.01}, "r2SCAN": {"without_the_guest": {"stacking": "cubic", "neighbours_ang": "4 P at 2.574"}, "neighbours_ang": "4 P at 2.420", "move_off_the_site_ang": 0.02, "bader_charge_e": 1.6, "gap_on_a_mesh_that_misses_the_band_edges_eV": 0.92}}, {"height_ang": -4.73, "segregation_energy_eV": {"r2SCAN": 0.009}, "r2SCAN": {"without_the_guest": {"stacking": "cubic", "neighbours_ang": "4 P at 2.575"}, "neighbours_ang": "1 P at 2.413, 3 P at 2.419", "move_off_the_site_ang": 0.01, "bader_charge_e": 1.6, "gap_on_a_mesh_that_misses_the_band_edges_eV": 0.93}}, {"height_ang": 5.58, "segregation_energy_eV": {"r2SCAN": 0.004}, "r2SCAN": {"without_the_guest": {"stacking": "cubic", "neighbours_ang": "4 P at 2.575"}, "neighbours_ang": "2 P at 2.417, 2 P at 2.421", "move_off_the_site_ang": 0.0, "bader_charge_e": 1.6, "gap_on_a_mesh_that_misses_the_band_edges_eV": 0.94}}, {"height_ang": -8.16, "role": "the reference", "stands_at_eV": 0.015, "r2SCAN": {"without_the_guest": {"stacking": "cubic", "neighbours_ang": "4 P at 2.575"}, "neighbours_ang": "4 P at 2.419", "move_off_the_site_ang": 0.0, "bader_charge_e": 1.6, "gap_on_a_mesh_that_misses_the_band_edges_eV": 0.94}}], "clean_fault_r2SCAN": {"energy_mJ_per_m2": 8.3, "expansion_along_the_normal_ang": 0.007, "volume_for_each_site_ang3": 26.29}, "perfect_crystal_r2SCAN": {"space_group": "F-43m (216)", "unstrained_cell_to_which_the_indices_refer": {"a_ang": 5.946, "b_ang": 5.946, "c_ang": 5.946, "alpha": 90.0, "beta": 90.0, "gamma": 90.0}, "bulk_modulus_at_fixed_shape_and_sites_GPa": 70, "unstrained_gap_on_its_own_denser_mesh_eV": 0.94}, "structures_r2SCAN": {"about": "The atoms are those nearest the guest, in Å from it, with z along the fault's normal.", "cell_ang": [[12.614, -7.283, 0.0], [0.0, 14.566, 0.0], [0.0, 0.0, 34.347]], "at_a_height_of_-1.29_ang": ["Ti 0.000 0.000 0.000", "P 0.000 0.000 2.410", "P -0.001 -2.281 -0.816", "P -1.975 1.140 -0.815", "P 1.976 1.141 -0.815", "In 2.079 3.640 0.003", "In 4.191 -0.019 0.003", "In -2.113 -3.620 0.003", "In 2.112 -3.620 0.003", "In -4.191 -0.020 0.003", "In -2.079 3.639 0.003", "In 2.108 1.217 3.413", "In 0.000 -2.435 3.413", "In -2.108 1.217 3.412", "In 2.080 1.202 -3.441", "In -2.081 1.201 -3.441", "In -0.001 -2.403 -3.442"], "at_the_reference": ["Ti 0.000 0.000 0.000", "P -0.001 0.000 2.416", "P 1.977 1.143 -0.803", "P -0.001 -2.283 -0.804", "P -1.978 1.142 -0.803", "In 2.079 1.202 -3.432", "In -2.082 1.202 -3.430", "In -0.001 -2.401 -3.432", "In 4.191 -0.017 0.012", "In -2.108 -1.216 3.412", "In 2.107 -1.216 3.413", "In 2.110 -3.621 0.011", "In -0.001 2.434 3.412", "In 2.080 3.640 0.012", "In -2.112 -3.621 0.012", "In -4.193 -0.017 0.012", "In -2.082 3.640 0.012"]}, "run_times": ["r²SCAN relaxation of the perfect crystal, in VASP (2 atoms): 128 s on 16 vCPUs (AMD EPYC).", "r²SCAN relaxation of a fault, with single points of it and of the perfect crystal, in VASP, 2 runs (20 to 40 atoms): 197 to 671 s each on 32 vCPUs (AMD EPYC).", "a search of a guest's sites and forms on the learned potential PET-MAD (240 atoms): 173 s on 16 vCPUs (AMD EPYC).", "r²SCAN runs of the wide cell without a guest, in VASP, 2 runs (240 atoms): 937 to 3,933 s each on 32 vCPUs (AMD EPYC).", "r²SCAN relaxation and single point of a guest at one site, in VASP, 5 runs (240 atoms): 4,453 to 7,851 s each on 32 vCPUs (AMD EPYC, Intel Xeon).", "HSE06 single points on r²SCAN's structures, in VASP, 3 runs (240 atoms): 5,319 to 6,335 s each on 32 vCPUs (AMD EPYC).", "PBEsol search for the perfect crystal's volume, in VASP (2 atoms): 20 s on 16 vCPUs (AMD EPYC).", "PBEsol single points on r²SCAN's structures, in VASP, 3 runs (240 atoms): 722 to 1,343 s each on 32 vCPUs (AMD EPYC)."]}